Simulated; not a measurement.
{"material": "Fm-3m Al(100) on Fm-3m MgO(100)", "family": "metals on semiconductors and insulators", "design": {"substrate": "MgO", "film": "Al", "fit": 1}, "method": "One abrupt interface between two stoichiometric slabs in vacuum, at 0 K, with the film strained to the substrate. Indices are on the axes of each space group's standard setting. Each crystal was relaxed beforehand in r²SCAN+rVV10 in VASP. The learned potential PET-MAD ranked its faces and endings, and with D3 chose the arrangement, and but for magnetic metals and some other magnets set the film's thinning and inner displacements and each slab's far face, which DFT holds as they are. r²SCAN+rVV10 in our DFT code (PAW, 480 eV, dipole correction) relaxed up to 6 Å on each side of the interface, and the same atoms of each slab alone, for up to three pairs of endings. The values are those of the pair with the highest work of separation less the cost of its two cuts, which is the potential's less what the bare slabs gain in DFT. Band edges are those of the unstrained bulk crystals in HSE06, plus any spin–orbit shift from r²SCAN in VASP, lined up by the atoms' potentials in each slab's middle, and followed to the interface along any field there.", "check_against_measurements": {"summary": "The barriers were compared with published measurements on 249 pairs, whatever face was measured and with a pair's two barriers related by its measured gap, and were 0.45 eV off for electrons and 0.53 for holes (root mean square), with the largest misses on wide gaps. Their differences between two substrates under one metal beat predicting none, though for electrons only narrowly without the gaps of over 5 eV, but those between two metals on one substrate didn't: they were 0.44 eV off against 0.38, though 70% of those measured at 0.2 eV or more had the right sign. The works were compared with those of 62 pairs, mostly from liquid drops on ceramics or glass and then raised by 28% (the median by which the solid metals' calculated surface energies exceed their liquids' measured surface tensions), and were 0.76 J/m² too high on average, most of all on nitrides, SiC and diamond, and their differences were worse than predicting none (1.04 against 0.54 J/m²). The dipole is unchecked. Where two metals' barriers were calculated to differ by 0.65 eV or more, the measured difference was typically a third of that, so a ranking of metals is the calculation's, and may not hold in real contacts. The 25 electron barriers that were calculated at 0.6 eV or less, with 1.5 eV or more for holes, were 0.5 eV too low on average. About a fifth of the library was added after this comparison: most of its magnets, ordered alloys and semimetals, every crystal of over 24 atoms, and those with Pr, Nd or a noble gas. Eleven electron barriers with those metals, seven of them Cr's, were then 0.77 eV off, or 0.43 without Cr on BN, which was 2.2 eV too low. Three more were stopped unfinished.", "properties": {"electron barrier": {"bar": "missed, with an error in a change of substrate of 0.63 eV, against a bar of 0.40 and 1.31 for predicting no change", "least_change_taken_as_resolved": "0.65 eV"}, "hole barrier": {"bar": "missed, with an error in a change of substrate of 0.80 eV, against a bar of 0.40 and 1.71 for predicting no change", "least_change_taken_as_resolved": "0.8 eV"}}, "failed": {"a barrier's change between two metals on one substrate": "an error of 0.44 eV, against a bar of 0.40 and 0.38 for predicting no change", "work of separation": "an error in a change of 1.04 J/m², against a bar of 0.45 and 0.54 for predicting no change"}}, "warnings": ["Nothing tests how far the two crystals would react in time, or whether this interface could be grown. Other faces, endings or oxygen contents can give very different values."], "caution": "Some of these results are doubtful; see the notes after them.", "substrate": {"formula": "MgO", "space_group": "Fm-3m", "lattice_lengths_A": [4.185, 4.185, 4.185], "face": "(100)", "cells_in_the_ending": 1, "outer_planes_before_relaxing": "MgO, MgO at 2.1 Å", "on_the_relaxed_bare_face": "each element's outermost atom lies at a depth of 0.0 Å for O and 0.0 Å for Mg", "hse06_gap_eV": 6.69, "r2scan_rvv10_gap_without_spin_orbit_coupling_eV": 5.78, "spin_orbit_coupling_included": false, "bare_ionisation_energy_eV": 6.3, "bare_electron_affinity_eV": -0.39}, "film": {"formula": "Al", "space_group": "Fm-3m", "lattice_lengths_A": [3.978, 3.978, 3.978], "face": "(100)", "cells_in_the_ending": 1, "outer_planes_before_relaxing": "Al, Al at 2.0 Å", "note": "The lattice lengths are the unstrained crystal's, and the bare levels the strained film's.", "bare_work_function_eV": 4.36}, "fit": "10 cells of Al(100) on 9 of MgO(100), with [021] along [011], in 78.8 Å² and 222 atoms; the film is strained by −0.2% and −0.2% in the plane and +0.4% along its normal", "values": {"electron_barrier_eV": 3.49, "hole_barrier_eV": 3.21, "work_of_separation_J_per_m2": 0.55, "shortest_distance_across_A": 1.85, "interface_dipole_eV": 1.26}, "standard_errors": {}, "definitions": {"electron_barrier_eV": "The substrate's conduction edge less the Fermi level.", "hole_barrier_eV": "The Fermi level less the substrate's valence edge.", "work_of_separation_J_per_m2": "The energy to part the interface into two relaxed slabs, with the film still strained.", "shortest_distance_across_A": "The shortest distance between an atom of the substrate and one of the film.", "interface_dipole_eV": "How far joining raises the film's levels against the substrate's, from where a common vacuum level puts them."}, "search": ["the learned potential PET-MAD, with D3's dispersion, relaxed 32 placings, and has a work of separation of 0.60 J/m² for this one", "MgO ends, before relaxing and in one cell of its face, in MgO, MgO at 2.1 Å"], "other_endings": [], "bonding": "shortest distance across 1.85 Å (Al–O, the film's atom first); contacts within 1.17 times their covalent radii and 0.7 Å of both atoms' shortest: Al–O 1.3 per nm² at 1.85 Å", "structure": {"cell_A": [[8.877, 0.0, 0.0], [0.0, 8.877, 0.0], [0.0, 0.0, 43.2]], "symbols": "Mg O Mg O Mg O Mg O Mg O Mg O Mg O Mg O Mg O Mg O Mg O Mg O Mg O Mg O Mg O Mg O Mg O Mg O Mg O Mg O Mg O Mg O Mg O Mg O Mg O Mg O Mg O Mg O Mg O Mg O Mg O Mg O Mg O Mg O Mg O Mg O Mg O Mg O Mg O Mg O Mg O Mg O Mg O Mg O Mg O Mg O Mg O Mg O Mg O Mg O Mg O Mg O Mg O Mg O Mg O Mg O Mg O Mg O Mg O Mg O Mg O Mg O Mg O Mg O Mg O Mg O Mg O Mg O Mg O Mg O Mg O Mg O Mg O Mg O Mg O Mg O Mg O Mg O Mg O Mg O Mg O Al Al Al Al Al Al Al Al Al Al Al Al Al Al Al Al Al Al Al Al Al Al Al Al Al Al Al Al Al Al Al Al Al Al Al Al Al Al Al Al Al Al Al Al Al Al Al Al Al Al Al Al Al Al Al Al Al Al Al Al", "substrate_atoms": 162, "positions_from_the_learned_potential_A": [[8.87, 8.88, 6.62], [1.48, 1.48, 6.61], [1.48, 1.48, 8.71], [8.87, 8.88, 8.73], [2.96, 2.96, 10.81], [1.48, 1.48, 10.82], [1.48, 1.48, 12.91], [0.0, 2.96, 12.91], [0.0, 0.0, 15.0], [1.48, 1.48, 15.0], [1.48, 1.48, 17.09], [2.96, 0.0, 17.09], [0.0, 0.0, 19.2], [1.48, 1.48, 19.17], [1.48, 1.48, 21.29], [8.86, 8.86, 21.29], [0.05, 0.06, 23.45], [1.49, 1.49, 23.33], [8.87, 2.96, 6.62], [1.48, 4.44, 6.61], [1.48, 4.44, 8.71], [8.87, 2.96, 8.73], [2.96, 5.92, 10.81], [1.48, 4.44, 10.82], [1.48, 4.44, 12.91], [0.0, 5.92, 12.91], [0.0, 2.96, 15.0], [1.48, 4.44, 15.0], [1.48, 4.44, 17.09], [2.96, 2.96, 17.09], [8.88, 2.96, 19.2], [1.48, 4.44, 19.17], [1.49, 4.44, 21.29], [0.0, 2.96, 21.25], [0.01, 2.96, 23.41], [1.49, 4.43, 23.33], [8.87, 5.92, 6.62], [1.48, 7.4, 6.61], [1.48, 7.4, 8.71], [8.87, 5.92, 8.73], [2.96, 8.88, 10.81], [1.48, 7.4, 10.82], [1.48, 7.4, 12.91], [0.0, 8.88, 12.91], [0.0, 5.92, 15.0], [1.48, 7.4, 15.0], [1.48, 7.4, 17.09], [2.96, 5.92, 17.09], [0.0, 5.92, 19.2], [1.47, 7.4, 19.17], [1.48, 7.4, 21.3], [8.86, 5.94, 21.29], [0.06, 5.87, 23.45], [1.48, 7.4, 23.35], [2.96, 8.88, 6.62], [4.44, 1.48, 6.61], [4.44, 1.48, 8.71], [2.96, 8.88, 8.73], [5.92, 2.96, 10.81], [4.44, 1.48, 10.82], [4.44, 1.48, 12.91], [2.96, 2.96, 12.91], [2.96, 0.0, 15.0], [4.44, 1.48, 15.0], [4.44, 1.48, 17.09], [5.92, 8.88, 17.09], [2.96, 8.87, 19.2], [4.44, 1.48, 19.17], [4.43, 1.48, 21.29], [2.96, 8.88, 21.25], [2.96, 0.0, 23.41], [4.43, 1.49, 23.33], [2.96, 2.96, 6.62], [4.44, 4.44, 6.61], [4.44, 4.44, 8.71], [2.96, 2.96, 8.73], [5.92, 5.92, 10.81], [4.44, 4.44, 10.82], [4.44, 4.44, 12.91], [2.96, 5.92, 12.91], [2.96, 2.96, 15.0], [4.44, 4.44, 15.0], [4.44, 4.44, 17.09], [5.92, 2.96, 17.09], [2.96, 2.96, 19.19], [4.44, 4.44, 19.17], [4.44, 4.43, 21.29], [2.96, 2.96, 21.24], [2.96, 2.96, 23.41], [4.44, 4.43, 23.33], [2.96, 5.92, 6.62], [4.44, 7.4, 6.61], [4.44, 7.4, 8.71], [2.96, 5.92, 8.73], [5.92, 8.88, 10.81], [4.44, 7.4, 10.82], [4.44, 7.4, 12.91], [2.96, 8.88, 12.91], [2.96, 5.92, 15.0], [4.44, 7.4, 15.0], [4.44, 7.4, 17.09], [5.92, 5.92, 17.09], [2.96, 5.92, 19.2], [4.44, 7.4, 19.17], [4.44, 7.4, 21.3], [2.96, 5.92, 21.25], [2.97, 5.91, 23.41], [4.45, 7.4, 23.35], [5.92, 8.88, 6.62], [7.4, 1.48, 6.61], [7.4, 1.48, 8.71], [5.92, 8.88, 8.73], [8.88, 2.96, 10.81], [7.4, 1.48, 10.82], [7.4, 1.48, 12.91], [5.92, 2.96, 12.91], [5.92, 0.0, 15.0], [7.4, 1.48, 15.0], [7.4, 1.48, 17.09], [8.88, 0.0, 17.09], [5.92, 0.0, 19.2], [7.4, 1.47, 19.17], [7.4, 1.48, 21.3], [5.94, 8.85, 21.29], [5.86, 0.05, 23.45], [7.4, 1.47, 23.35], [5.92, 2.96, 6.62], [7.4, 4.44, 6.61], [7.4, 4.44, 8.71], [5.92, 2.96, 8.73], [8.88, 5.92, 10.81], [7.4, 4.44, 10.82], [7.4, 4.44, 12.91], [5.92, 5.92, 12.91], [5.92, 2.96, 15.0], [7.4, 4.44, 15.0], [7.4, 4.44, 17.09], [8.88, 2.96, 17.09], [5.92, 2.96, 19.2], [7.4, 4.44, 19.17], [7.4, 4.44, 21.3], [5.92, 2.96, 21.25], [5.92, 2.95, 23.41], [7.4, 4.44, 23.35], [5.92, 5.92, 6.62], [7.4, 7.4, 6.61], [7.4, 7.4, 8.71], [5.92, 5.92, 8.73], [8.88, 8.88, 10.81], [7.4, 7.4, 10.82], [7.4, 7.4, 12.91], [5.92, 8.88, 12.91], [5.92, 5.92, 15.0], [7.4, 7.4, 15.0], [7.4, 7.4, 17.09], [8.88, 5.92, 17.09], [5.92, 5.91, 19.2], [7.4, 7.4, 19.16], [7.4, 7.4, 21.23], [5.94, 5.94, 21.29], [5.87, 5.86, 23.45], [7.4, 7.39, 23.79], [7.4, 2.94, 36.59], [8.28, 4.71, 34.56], [7.4, 2.94, 32.54], [8.28, 4.71, 30.53], [7.4, 2.94, 28.52], [8.27, 4.79, 26.48], [8.28, 0.27, 36.59], [0.29, 2.05, 34.56], [8.29, 0.28, 32.54], [0.29, 2.03, 30.52], [8.26, 0.26, 28.49], [0.29, 2.1, 26.55], [0.3, 6.49, 36.59], [1.18, 8.26, 34.56], [0.3, 6.49, 32.54], [1.19, 8.26, 30.53], [0.28, 6.52, 28.49], [1.11, 8.26, 26.49], [4.73, 2.05, 36.59], [5.62, 3.83, 34.56], [4.74, 2.05, 32.54], [5.63, 3.85, 30.52], [4.74, 2.03, 28.54], [5.62, 3.78, 26.55], [5.62, 8.26, 36.59], [6.51, 1.16, 34.56], [5.62, 8.27, 32.54], [6.52, 1.17, 30.53], [5.64, 8.24, 28.49], [6.51, 1.1, 26.49], [6.51, 5.6, 36.59], [7.4, 7.38, 34.56], [6.51, 5.6, 32.54], [7.4, 7.38, 30.51], [6.53, 5.62, 28.49], [7.4, 7.39, 25.69], [2.07, 1.16, 36.59], [2.96, 2.94, 34.56], [2.07, 1.16, 32.54], [2.96, 2.94, 30.52], [2.04, 1.16, 28.54], [2.95, 2.94, 26.61], [2.96, 7.38, 36.59], [3.85, 0.27, 34.56], [2.96, 7.38, 32.54], [3.87, 0.27, 30.52], [2.96, 7.38, 28.52], [3.8, 0.27, 26.55], [3.85, 4.71, 36.59], [4.73, 6.49, 34.56], [3.85, 4.71, 32.54], [4.73, 6.5, 30.53], [3.87, 4.73, 28.54], [4.8, 6.5, 26.49], [1.18, 3.82, 36.59], [2.07, 5.6, 34.56], [1.19, 3.83, 32.54], [2.05, 5.61, 30.52], [1.17, 3.85, 28.54], [2.11, 5.61, 26.55]], "relaxed_positions_A": [[8.87, 8.88, 6.62], [1.48, 1.48, 6.61], [1.48, 1.48, 8.71], [8.87, 8.88, 8.73], [2.96, 2.96, 10.81], [1.48, 1.48, 10.82], [1.48, 1.48, 12.91], [0.0, 2.96, 12.91], [0.0, 0.0, 15.0], [1.48, 1.48, 15.0], [1.48, 1.48, 17.09], [2.96, 0.0, 17.09], [0.0, 0.0, 19.19], [1.47, 1.48, 19.19], [1.48, 1.49, 21.3], [8.85, 8.85, 21.32], [0.05, 0.06, 23.43], [1.48, 1.49, 23.37], [8.87, 2.96, 6.62], [1.48, 4.44, 6.61], [1.48, 4.44, 8.71], [8.87, 2.96, 8.73], [2.96, 5.92, 10.81], [1.48, 4.44, 10.82], [1.48, 4.44, 12.91], [0.0, 5.92, 12.91], [0.0, 2.96, 15.0], [1.48, 4.44, 15.0], [1.48, 4.44, 17.09], [2.96, 2.96, 17.09], [8.87, 2.96, 19.2], [1.48, 4.44, 19.19], [1.49, 4.43, 21.3], [-0.0, 2.96, 21.28], [0.0, 2.96, 23.41], [1.49, 4.43, 23.37], [8.87, 5.92, 6.62], [1.48, 7.4, 6.61], [1.48, 7.4, 8.71], [8.87, 5.92, 8.73], [2.96, 8.88, 10.81], [1.48, 7.4, 10.82], [1.48, 7.4, 12.91], [0.0, 8.88, 12.91], [0.0, 5.92, 15.0], [1.48, 7.4, 15.0], [1.48, 7.4, 17.09], [2.96, 5.92, 17.09], [0.0, 5.91, 19.19], [1.47, 7.4, 19.19], [1.48, 7.4, 21.31], [8.85, 5.94, 21.32], [0.06, 5.87, 23.43], [1.47, 7.4, 23.39], [2.96, 8.88, 6.62], [4.44, 1.48, 6.61], [4.44, 1.48, 8.71], [2.96, 8.88, 8.73], [5.92, 2.96, 10.81], [4.44, 1.48, 10.82], [4.44, 1.48, 12.91], [2.96, 2.96, 12.91], [2.96, 0.0, 15.0], [4.44, 1.48, 15.0], [4.44, 1.48, 17.09], [5.92, 8.88, 17.09], [2.96, 8.87, 19.2], [4.44, 1.47, 19.19], [4.43, 1.48, 21.3], [2.96, 8.87, 21.28], [2.95, 0.0, 23.41], [4.43, 1.48, 23.37], [2.96, 2.96, 6.62], [4.44, 4.44, 6.61], [4.44, 4.44, 8.71], [2.96, 2.96, 8.73], [5.92, 5.92, 10.81], [4.44, 4.44, 10.82], [4.44, 4.44, 12.91], [2.96, 5.92, 12.91], [2.96, 2.96, 15.0], [4.44, 4.44, 15.0], [4.44, 4.44, 17.09], [5.92, 2.96, 17.09], [2.96, 2.96, 19.19], [4.44, 4.44, 19.19], [4.44, 4.43, 21.3], [2.96, 2.96, 21.27], [2.96, 2.96, 23.4], [4.43, 4.43, 23.37], [2.96, 5.92, 6.62], [4.44, 7.4, 6.61], [4.44, 7.4, 8.71], [2.96, 5.92, 8.73], [5.92, 8.88, 10.81], [4.44, 7.4, 10.82], [4.44, 7.4, 12.91], [2.96, 8.88, 12.91], [2.96, 5.92, 15.0], [4.44, 7.4, 15.0], [4.44, 7.4, 17.09], [5.92, 5.92, 17.09], [2.96, 5.92, 19.2], [4.44, 7.4, 19.19], [4.44, 7.4, 21.31], [2.96, 5.92, 21.28], [2.97, 5.91, 23.41], [4.45, 7.39, 23.39], [5.92, 8.88, 6.62], [7.4, 1.48, 6.61], [7.4, 1.48, 8.71], [5.92, 8.88, 8.73], [8.88, 2.96, 10.81], [7.4, 1.48, 10.82], [7.4, 1.48, 12.91], [5.92, 2.96, 12.91], [5.92, 0.0, 15.0], [7.4, 1.48, 15.0], [7.4, 1.48, 17.09], [8.88, 0.0, 17.09], [5.91, 0.0, 19.19], [7.4, 1.47, 19.19], [7.4, 1.48, 21.31], [5.94, 8.85, 21.32], [5.86, 0.05, 23.43], [7.39, 1.47, 23.39], [5.92, 2.96, 6.62], [7.4, 4.44, 6.61], [7.4, 4.44, 8.71], [5.92, 2.96, 8.73], [8.88, 5.92, 10.81], [7.4, 4.44, 10.82], [7.4, 4.44, 12.91], [5.92, 5.92, 12.91], [5.92, 2.96, 15.0], [7.4, 4.44, 15.0], [7.4, 4.44, 17.09], [8.88, 2.96, 17.09], [5.92, 2.96, 19.2], [7.4, 4.44, 19.19], [7.4, 4.44, 21.31], [5.92, 2.96, 21.28], [5.91, 2.95, 23.41], [7.4, 4.45, 23.39], [5.92, 5.92, 6.62], [7.4, 7.4, 6.61], [7.4, 7.4, 8.71], [5.92, 5.92, 8.73], [8.88, 8.88, 10.81], [7.4, 7.4, 10.82], [7.4, 7.4, 12.91], [5.92, 8.88, 12.91], [5.92, 5.92, 15.0], [7.4, 7.4, 15.0], [7.4, 7.4, 17.09], [8.88, 5.92, 17.09], [5.91, 5.91, 19.19], [7.4, 7.4, 19.18], [7.4, 7.4, 21.21], [5.94, 5.94, 21.32], [5.87, 5.86, 23.43], [7.4, 7.4, 23.88], [7.39, 2.94, 36.59], [8.28, 4.72, 34.56], [7.4, 2.94, 32.54], [8.28, 4.72, 30.58], [7.4, 2.94, 28.56], [8.26, 4.77, 26.56], [8.28, 0.28, 36.59], [0.29, 2.06, 34.56], [8.28, 0.28, 32.54], [0.29, 2.04, 30.57], [8.26, 0.26, 28.54], [0.3, 2.08, 26.62], [0.29, 6.49, 36.59], [1.18, 8.27, 34.56], [0.29, 6.5, 32.54], [1.18, 8.26, 30.58], [0.27, 6.52, 28.54], [1.14, 8.25, 26.56], [4.73, 2.05, 36.59], [5.62, 3.83, 34.56], [4.73, 2.06, 32.54], [5.63, 3.85, 30.57], [4.74, 2.03, 28.57], [5.61, 3.81, 26.62], [5.62, 8.27, 36.59], [6.51, 1.17, 34.56], [5.62, 8.27, 32.54], [6.52, 1.17, 30.58], [5.65, 8.25, 28.54], [6.53, 1.12, 26.56], [6.51, 5.61, 36.59], [7.39, 7.38, 34.56], [6.51, 5.61, 32.54], [7.4, 7.38, 30.57], [6.53, 5.63, 28.54], [7.4, 7.39, 25.73], [2.07, 1.17, 36.59], [2.95, 2.94, 34.56], [2.07, 1.17, 32.54], [2.96, 2.94, 30.56], [2.05, 1.16, 28.57], [2.96, 2.94, 26.68], [2.95, 7.38, 36.59], [3.84, 0.28, 34.56], [2.96, 7.38, 32.54], [3.86, 0.27, 30.57], [2.96, 7.38, 28.56], [3.82, 0.29, 26.62], [3.84, 4.72, 36.59], [4.73, 6.49, 34.56], [3.85, 4.72, 32.54], [4.74, 6.5, 30.58], [3.87, 4.73, 28.57], [4.78, 6.52, 26.56], [1.18, 3.83, 36.59], [2.07, 5.61, 34.56], [1.18, 3.83, 32.54], [2.05, 5.61, 30.58], [1.17, 3.86, 28.57], [2.09, 5.6, 26.62]], "largest_force_eV_per_A": 0.018}, "notes_on_the_results": {"known_limit": "Against measurements of liquid metals on crystals with a gap, this method's works of separation did worse than predicting no change. They are those of ideal, clean faces, and can be many times the measured ones, above all on diamond, SiC and nitrides. Our DFT code often warns that a k-mesh, which is shifted off Γ, lacks the crystal's symmetry. For 107 bulk crystals with that warning, the HSE06 gaps were within 0.1 eV of VASP's. Its effect on the slabs is untested. "}, "run_times": ["structure search with the learned potential PET-MAD and D3 (222 atoms): 293 s on 16 vCPUs (AMD EPYC).", "r²SCAN+rVV10 potentials and edges of a bulk crystal in our DFT code (2 atoms): 6 s on 16 vCPUs (Intel Xeon).", "HSE06 band edges of a bulk crystal in our DFT code (2 atoms): 4 s on 16 vCPUs (AMD EPYC).", "r²SCAN+rVV10 relaxation of a slab in our DFT code, 3 runs (60 to 222 atoms): 26 to 449 s each on 16 vCPUs (AMD EPYC).", "r²SCAN+rVV10 single point of a slab in our DFT code, 3 runs (60 to 222 atoms): 20 to 409 s each on 16 vCPUs (AMD EPYC)."]}